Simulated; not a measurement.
{"series": "Wet etching by water, helped by ethylenediamine, with 3 further water molecules: Si–NHSiH₃, with NH₂ or F on the centre", "what_changes": "the number of F groups on the centre", "about": "These values are gathered from the members' own records, and the series may have further members that aren't given here. A pair of members is compared in the methods that have both. The methods disagree on it if two put it in opposite orders, each by more than any stated margin, and it's otherwise too close to tell if one is within that margin. Signs are counted likewise. A percentage is null where the mean size is within the margin. Agreement between methods doesn't show that they're right.", "quantities": [{"quantity": "the free-energy barrier at 25 °C, in kJ/mol, as the largest rise from the separate reactants, their complex or an intermediate", "methods_and_checks": ["Each cluster is a free molecule, whose name gives the bond that breaks after a dash, or as atoms 1 and 2 of its SMILES, and one step's rate isn't a film's etch rate. The functionals' values are def2-TZVPD single points by PySCF 2.15.1, in SMD water unless another continuum is named, on B3LYP-D4's structures, which a learned potential proposed, and with B3LYP-D4's vibrations. Any CCSD(T) is Psi4 1.11's DLPNO, with MP2's correction to the basis limit and ωB97M-V's solvation. The separate reactants are the cluster alone, and the etchant with its waters, each at 1 mol/L but for water, which is pure. Every method's barrier is along the path whose top is the lowest found by ωB97M-V, though it may start from a minimum beside that path, and every method's highest free energy is on that same path, which needn't be the lowest by the other methods. These calculations missed their check against measurements. ωB97M-V's barriers are 13 kJ/mol (17%) off on average for molecules in water, and order 49 of 53 clearly different pairs rightly, but its differences are about as far off as the measured ones are large. Against films' etch rates it's 27 kJ/mol (30%) off for Si, Ge and their compounds, and 44 (54%) too low for metals' oxides. It orders only 24 of 35 clear pairs of films rightly, and wrongly makes nitride faster than silica in dilute HF, and Ge slower than Si in H₂O₂.", "Water's own path also runs in such a bath, so a barrier above water's doesn't mean that this etchant slows the step."]}, {"quantity": "the path's highest free energy above the separate reactants at 25 °C, in kJ/mol", "methods_and_checks": ["Each cluster is a free molecule, whose name gives the bond that breaks after a dash, or as atoms 1 and 2 of its SMILES, and one step's rate isn't a film's etch rate. The functionals' values are def2-TZVPD single points by PySCF 2.15.1, in SMD water unless another continuum is named, on B3LYP-D4's structures, which a learned potential proposed, and with B3LYP-D4's vibrations. Any CCSD(T) is Psi4 1.11's DLPNO, with MP2's correction to the basis limit and ωB97M-V's solvation. The separate reactants are the cluster alone, and the etchant with its waters, each at 1 mol/L but for water, which is pure. Every method's barrier is along the path whose top is the lowest found by ωB97M-V, though it may start from a minimum beside that path, and every method's highest free energy is on that same path, which needn't be the lowest by the other methods. These calculations missed their check against measurements. ωB97M-V's barriers are 13 kJ/mol (17%) off on average for molecules in water, and order 49 of 53 clearly different pairs rightly, but its differences are about as far off as the measured ones are large. Against films' etch rates it's 27 kJ/mol (30%) off for Si, Ge and their compounds, and 44 (54%) too low for metals' oxides. It orders only 24 of 35 clear pairs of films rightly, and wrongly makes nitride faster than silica in dilute HF, and Ge slower than Si in H₂O₂.", "Water's own path also runs in such a bath, so a barrier above water's doesn't mean that this etchant slows the step."], "members": [{"member": "Si(NH₂)₃–NHSiH₃", "ωB97M-V": 65.8, "LC-ωPBE-D3(BJ)": 65.5, "ωB97M-V in C-PCM": 79.6}, {"member": "Si(NH₂)₂F–NHSiH₃", "ωB97M-V": 45.1, "PBE0-D3(BJ)": 46.8, "r²SCAN-D4": 43.8, "LC-ωPBE-D3(BJ)": 48.7, "ωB97M-V in C-PCM": 43.6}, {"member": "SiF₃–NHSiH₃", "ωB97M-V": 22.8, "PBE0-D3(BJ)": 21.6, "r²SCAN-D4": 19.9, "LC-ωPBE-D3(BJ)": 22.5, "ωB97M-V in C-PCM": 24.1}]}]}